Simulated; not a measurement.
{"material": "Pm-3n Nb₃Te(110) on Ia-3 In₂O₃(110)", "family": "metals on semiconductors and insulators", "design": {"substrate": "In2O3", "film": "Nb3Te", "fit": 1}, "method": "One abrupt interface between two stoichiometric slabs in vacuum, at 0 K, with the film strained to the substrate. Indices are on the axes of each space group's standard setting. Each crystal was relaxed beforehand in r²SCAN+rVV10 in VASP. The learned potential PET-MAD ranked its faces and endings, and with D3 chose the arrangement, and but for magnetic metals and some other magnets set the film's thinning and inner displacements and each slab's far face, which DFT holds as they are. r²SCAN+rVV10 in our DFT code (PAW, 480 eV, dipole correction) relaxed up to 6 Å on each side of the interface, and the same atoms of each slab alone, for up to three pairs of endings. The values are those of the pair with the highest work of separation less the cost of its two cuts, which is the potential's less what the bare slabs gain in DFT. Band edges are those of the unstrained bulk crystals in HSE06, plus any spin–orbit shift from r²SCAN in VASP, lined up by the atoms' potentials in each slab's middle, and followed to the interface along any field there.", "check_against_measurements": {"summary": "The barriers were compared with published measurements on 249 pairs, whatever face was measured and with a pair's two barriers related by its measured gap, and were 0.45 eV off for electrons and 0.53 for holes (root mean square), with the largest misses on wide gaps. Their differences between two substrates under one metal beat predicting none, though for electrons only narrowly without the gaps of over 5 eV, but those between two metals on one substrate didn't: they were 0.44 eV off against 0.38, though 70% of those measured at 0.2 eV or more had the right sign. The works were compared with those of 62 pairs, mostly from liquid drops on ceramics or glass and then raised by 28% (the median by which the solid metals' calculated surface energies exceed their liquids' measured surface tensions), and were 0.76 J/m² too high on average, most of all on nitrides, SiC and diamond, and their differences were worse than predicting none (1.04 against 0.54 J/m²). The dipole is unchecked. Where two metals' barriers were calculated to differ by 0.65 eV or more, the measured difference was typically a third of that, so a ranking of metals is the calculation's, and may not hold in real contacts. The 25 electron barriers that were calculated at 0.6 eV or less, with 1.5 eV or more for holes, were 0.5 eV too low on average. About a fifth of the library was added after this comparison: most of its magnets, ordered alloys and semimetals, every crystal of over 24 atoms, and those with Pr, Nd or a noble gas. Eleven electron barriers with those metals, seven of them Cr's, were then 0.77 eV off, or 0.43 without Cr on BN, which was 2.2 eV too low. Three more were stopped unfinished.", "properties": {"electron barrier": {"bar": "missed, with an error in a change of substrate of 0.63 eV, against a bar of 0.40 and 1.31 for predicting no change", "least_change_taken_as_resolved": "0.65 eV"}, "hole barrier": {"bar": "missed, with an error in a change of substrate of 0.80 eV, against a bar of 0.40 and 1.71 for predicting no change", "least_change_taken_as_resolved": "0.8 eV"}}, "failed": {"a barrier's change between two metals on one substrate": "an error of 0.44 eV, against a bar of 0.40 and 0.38 for predicting no change", "work of separation": "an error in a change of 1.04 J/m², against a bar of 0.45 and 0.54 for predicting no change"}}, "known_limit": "Against measurements of liquid metals on crystals with a gap, this method's works of separation did worse than predicting no change. They are those of ideal, clean faces, and can be many times the measured ones, above all on diamond, SiC and nitrides.", "warnings": ["Only those faces of In₂O₃ that have small cells were tried, so it may have one of lower energy.", "Nothing tests how far the two crystals would react in time, or whether this interface could be grown. Other faces, endings or oxygen contents can give very different values."], "caution": "Some of these results are doubtful; see the notes after them.", "substrate": {"formula": "In2O3", "space_group": "Ia-3", "lattice_lengths_A": [10.15, 10.15, 10.15], "face": "(110)", "cells_in_the_ending": 1, "outer_planes_before_relaxing": "In₃O₃, InO₃ at 0.4 Å, InO₃ at 1.8 Å, In₃O₂ at 2.1 Å", "on_the_relaxed_bare_face": "each element's outermost atom lies at a depth of 0.0 Å for O and 0.2 Å for In", "hse06_gap_eV": 2.6, "r2scan_rvv10_gap_without_spin_orbit_coupling_eV": 1.61, "spin_orbit_coupling_included": true, "bare_ionisation_energy_eV": 7.11, "bare_electron_affinity_eV": 4.51}, "film": {"formula": "Nb3Te", "space_group": "Pm-3n", "lattice_lengths_A": [5.254, 5.254, 5.254], "face": "(110)", "cells_in_the_ending": 1, "outer_planes_before_relaxing": "Nb₂, Nb₂ at 0.9 Å, Nb₂ at 1.9 Å, Te₂ at 2.8 Å", "on_the_relaxed_bare_face": "each element's outermost atom lies at a depth of 0.0 Å for Nb and 2.8 Å for Te", "note": "The lattice lengths are the unstrained crystal's, and the bare levels the strained film's.", "bare_work_function_eV": 3.68}, "fit": "2 cells of Nb₃Te(110) on 1 of In₂O₃(110), with [1-1-1] along [1-1-1], in 72.9 Å² and 184 atoms; the film is strained by −3.4% and −3.4% in the plane and +2.7% along its normal", "values": {"electron_barrier_eV": -0.61, "hole_barrier_eV": 3.22, "work_of_separation_J_per_m2": 3.63, "shortest_distance_across_A": 2.0, "interface_dipole_eV": -0.22}, "standard_errors": {"electron_barrier_eV": 0.61, "hole_barrier_eV": 0.61, "interface_dipole_eV": 0.61}, "definitions": {"electron_barrier_eV": "The substrate's conduction edge less the Fermi level.", "hole_barrier_eV": "The Fermi level less the substrate's valence edge.", "work_of_separation_J_per_m2": "The energy to part the interface into two relaxed slabs, with the film still strained.", "shortest_distance_across_A": "The shortest distance between an atom of the substrate and one of the film.", "interface_dipole_eV": "How far joining raises the film's levels against the substrate's, from where a common vacuum level puts them.", "standard_errors": "Rough allowances for tied endings, a field in a slab, charge in r²SCAN's bands or a semimetal's gap on the k-mesh. They aren't statistical, and leave out the method's own error."}, "search": ["the learned potential PET-MAD, with D3's dispersion, relaxed 64 placings of 6 pairs of endings, and has a work of separation of 3.83 J/m² for this one", "In₂O₃ ends, before relaxing and in one cell of its face, in In₃O₃, InO₃ at 0.4 Å, InO₃ at 1.8 Å, In₃O₂ at 2.1 Å", "Nb₃Te ends, before relaxing and in one cell of its face, in Nb₂, Nb₂ at 0.9 Å, Nb₂ at 1.9 Å, Te₂ at 2.8 Å"], "other_endings": ["in the same DFT with In₂O₃ ending in InO₃, In₃O₂ at 0.4 Å, O at 0.6 Å, In₃O₃ at 2.0 Å, which ranks 0.19 J/m² behind: electron barrier −0.52 eV, hole barrier 3.13 eV, dipole −0.34 eV and work of separation 3.43 J/m², with a bare ionisation energy of 7.15 eV for In₂O₃ and Nb–O nearest across (its joined cell's furthest atom, of O, moved 2.00 Å; less sure, for charge in r²SCAN's own bands, a negative barrier, a rearranged joined cell and the start of a reaction or of mixing)"], "bonding": "shortest distance across 2.00 Å (Nb–O, the film's atom first); contacts within 1.17 times their covalent radii and 0.7 Å of both atoms' shortest: Nb–O 17.8 per nm² at 2.00–2.22 Å, Nb–In 8.2 per nm² at 2.78–3.50 Å", "structure": {"cell_A": [[8.79, 0.0, 0.0], [-2.93, 8.288, 0.0], [0.0, 0.0, 50.4]], "symbols": "O O In O In In O In O O In O O O In In O O O In O O In O In In O In O O In O O O In In O O O In O O In O In In O In O O In O O O In In O O O In O O In O In In O In O O In O O O In In O O O In O O In O In In O In O O In O O O In In O O O In O O In O In In O In O O In O O O In In O O O In Te Te Nb Nb Nb Nb Nb Nb Te Te Nb Nb Nb Nb Nb Nb Te Te Nb Nb Nb Nb Nb Nb Te Te Nb Nb Nb Nb Nb Nb Te Te Nb Nb Nb Nb Nb Nb Te Te Nb Nb Nb Nb Nb Nb Te Te Nb Nb Nb Nb Nb Nb Te Te Nb Nb Nb Nb Nb Nb", "substrate_atoms": 120, "positions_from_the_learned_potential_A": [[5.24, 4.04, 7.26], [7.97, 2.08, 7.32], [1.26, 2.32, 7.56], [2.67, 6.65, 7.49], [1.46, 8.29, 7.67], [-1.46, 4.17, 7.68], [3.27, 1.74, 7.49], [4.65, 6.02, 7.85], [-2.01, 6.25, 7.79], [0.71, 4.32, 7.77], [4.57, 2.97, 9.0], [0.42, 7.23, 9.19], [0.98, 1.2, 9.28], [5.42, 0.96, 9.24], [7.53, 1.32, 9.34], [1.67, 5.47, 9.26], [4.9, 7.5, 9.48], [6.7, 3.36, 9.57], [3.73, 4.88, 9.49], [-1.68, 7.34, 9.58], [0.86, 4.14, 10.78], [3.62, 2.29, 10.84], [4.19, 0.14, 10.92], [6.53, 5.86, 11.08], [1.47, 2.06, 11.18], [4.38, 6.21, 11.14], [2.23, 6.55, 11.18], [-1.25, 4.0, 11.39], [8.11, 1.84, 11.41], [-0.83, 8.26, 11.47], [1.66, 5.04, 12.69], [5.01, 7.53, 12.76], [5.01, 0.75, 12.77], [3.89, 4.94, 12.83], [4.2, 2.83, 12.93], [-1.66, 6.97, 12.93], [6.29, 3.24, 13.03], [1.97, 2.9, 13.09], [-0.43, 5.16, 13.09], [7.13, 1.17, 13.17], [-0.69, 8.17, 14.4], [1.97, 6.18, 14.46], [4.2, 6.35, 14.48], [-0.43, 2.22, 14.66], [-1.47, 4.14, 14.72], [4.4, 0.0, 14.72], [6.29, 6.06, 14.78], [1.66, 1.93, 14.96], [3.89, 2.11, 14.98], [6.55, 0.11, 15.04], [-1.27, 7.11, 16.27], [6.29, 3.13, 16.35], [3.89, 5.39, 16.36], [-0.43, 5.05, 16.42], [1.66, 5.46, 16.52], [7.52, 1.31, 16.52], [1.97, 3.35, 16.61], [0.85, 7.53, 16.68], [0.85, 0.76, 16.68], [4.2, 3.25, 16.76], [3.78, 8.29, 17.99], [-2.24, 6.44, 18.05], [7.13, 4.28, 18.07], [3.62, 1.74, 18.25], [4.4, 6.22, 18.31], [1.47, 2.07, 18.31], [-0.69, 2.41, 18.37], [1.66, 8.15, 18.55], [2.24, 5.99, 18.57], [5.01, 4.15, 18.63], [7.52, 0.9, 19.86], [2.08, 3.39, 19.94], [-0.85, 4.9, 19.94], [0.96, 0.79, 20.0], [-1.66, 6.97, 20.1], [4.2, 2.83, 20.1], [0.43, 7.38, 20.2], [4.9, 7.04, 20.26], [5.43, 1.02, 20.27], [1.27, 5.32, 20.34], [5.17, 4.03, 21.57], [7.83, 2.04, 21.64], [1.27, 2.21, 21.66], [2.5, 6.37, 21.83], [4.4, 0.0, 21.9], [-1.47, 4.14, 21.9], [3.36, 1.92, 21.96], [4.59, 6.08, 22.14], [-1.97, 6.25, 22.16], [0.69, 4.26, 22.22], [4.61, 2.96, 23.42], [0.41, 7.25, 23.55], [0.94, 1.19, 23.52], [5.43, 0.92, 23.58], [7.51, 1.29, 23.67], [1.69, 5.46, 23.67], [4.92, 7.45, 23.87], [6.71, 3.4, 23.85], [3.79, 4.86, 23.87], [-1.68, 7.36, 23.96], [0.99, 4.14, 25.1], [3.72, 2.22, 25.35], [4.14, 0.13, 25.16], [6.65, 5.86, 25.59], [1.5, 2.11, 25.33], [4.41, 6.08, 25.48], [2.32, 6.72, 25.56], [-1.02, 4.12, 25.52], [8.07, 1.97, 25.72], [2.05, 0.03, 25.86], [1.8, 6.38, 27.62], [4.93, 7.28, 27.14], [5.44, 0.16, 27.85], [3.78, 4.69, 27.06], [3.96, 2.51, 27.5], [-1.66, 6.93, 27.48], [5.95, 3.71, 28.27], [1.62, 2.49, 27.46], [-0.46, 4.17, 27.72], [7.94, 2.05, 27.81], [2.29, 6.64, 43.14], [3.67, 2.55, 43.14], [5.98, 0.92, 42.1], [5.84, 4.12, 42.1], [2.98, 4.59, 41.14], [1.51, 2.52, 41.13], [4.46, 1.99, 40.31], [7.36, 3.05, 40.3], [5.18, 4.59, 39.29], [0.78, 4.6, 39.29], [2.99, 3.03, 38.34], [2.97, 6.15, 38.34], [5.91, 2.52, 37.41], [4.44, 0.45, 37.41], [1.51, 4.08, 36.47], [4.45, 5.11, 36.47], [2.25, 6.66, 35.5], [3.71, 2.52, 35.5], [5.92, 0.96, 34.53], [5.9, 4.08, 34.53], [2.97, 4.59, 33.6], [1.51, 2.53, 33.6], [4.45, 2.02, 32.68], [7.38, 3.02, 32.66], [5.18, 4.65, 31.73], [0.75, 4.58, 31.68], [3.0, 3.07, 30.7], [2.94, 6.12, 30.7], [5.91, 2.53, 30.01], [4.46, 0.47, 29.67], [1.28, 3.98, 28.89], [4.51, 5.03, 28.89], [-0.64, 2.49, 43.14], [-2.19, 6.69, 43.14], [0.12, 5.07, 42.1], [-0.02, 8.26, 42.1], [0.05, 0.45, 41.14], [4.44, 6.67, 41.13], [-1.4, 6.14, 40.31], [1.5, 7.19, 40.3], [2.25, 0.44, 39.29], [6.64, 0.45, 39.29], [5.92, 7.18, 38.34], [0.04, 2.01, 38.34], [0.05, 6.66, 37.41], [-1.42, 4.59, 37.41], [4.44, 8.22, 36.47], [1.52, 0.96, 36.47], [-0.68, 2.52, 35.5], [-2.15, 6.66, 35.5], [0.06, 5.1, 34.53], [0.04, 8.22, 34.53], [0.05, 0.45, 33.61], [4.44, 6.66, 33.62], [-1.42, 6.16, 32.67], [1.52, 7.17, 32.67], [2.25, 0.48, 31.75], [6.65, 0.39, 31.7], [5.96, 7.17, 30.68], [0.05, 1.96, 30.69], [0.02, 6.72, 29.92], [-1.38, 4.55, 29.61], [4.24, 7.99, 28.83], [1.83, 1.1, 28.97]], "relaxed_positions_A": [[5.24, 4.04, 7.26], [7.97, 2.08, 7.32], [1.26, 2.32, 7.56], [2.67, 6.65, 7.49], [1.46, 8.29, 7.67], [-1.46, 4.17, 7.68], [3.27, 1.74, 7.49], [4.65, 6.02, 7.85], [-2.01, 6.25, 7.79], [0.71, 4.32, 7.77], [4.57, 2.97, 9.0], [0.42, 7.23, 9.19], [0.98, 1.2, 9.28], [5.42, 0.96, 9.24], [7.53, 1.32, 9.34], [1.67, 5.47, 9.26], [4.9, 7.5, 9.48], [6.7, 3.36, 9.57], [3.73, 4.88, 9.49], [-1.68, 7.34, 9.58], [0.86, 4.14, 10.78], [3.62, 2.29, 10.84], [4.19, 0.14, 10.92], [6.53, 5.86, 11.08], [1.47, 2.06, 11.18], [4.38, 6.21, 11.14], [2.23, 6.55, 11.18], [-1.25, 4.0, 11.39], [8.11, 1.84, 11.41], [-0.83, 8.26, 11.47], [1.66, 5.04, 12.69], [5.01, 7.53, 12.76], [5.01, 0.75, 12.77], [3.89, 4.94, 12.83], [4.2, 2.83, 12.93], [-1.66, 6.97, 12.93], [6.29, 3.24, 13.03], [1.97, 2.9, 13.09], [-0.43, 5.16, 13.09], [7.13, 1.17, 13.17], [-0.69, 8.17, 14.4], [1.97, 6.18, 14.46], [4.2, 6.35, 14.48], [-0.43, 2.22, 14.66], [-1.47, 4.14, 14.72], [4.4, 0.0, 14.72], [6.29, 6.06, 14.78], [1.66, 1.93, 14.96], [3.89, 2.11, 14.98], [6.55, 0.11, 15.04], [-1.27, 7.11, 16.27], [6.29, 3.13, 16.35], [3.89, 5.39, 16.36], [-0.43, 5.05, 16.42], [1.66, 5.46, 16.52], [7.52, 1.31, 16.52], [1.97, 3.35, 16.61], [0.85, 7.53, 16.68], [0.85, 0.76, 16.68], [4.2, 3.25, 16.76], [3.78, 8.29, 17.99], [-2.24, 6.44, 18.05], [7.13, 4.28, 18.07], [3.62, 1.74, 18.25], [4.4, 6.22, 18.31], [1.47, 2.07, 18.31], [-0.69, 2.41, 18.37], [1.66, 8.15, 18.55], [2.24, 5.99, 18.57], [5.01, 4.15, 18.63], [7.52, 0.9, 19.86], [2.08, 3.39, 19.94], [-0.85, 4.9, 19.94], [0.96, 0.79, 20.0], [-1.66, 6.97, 20.1], [4.2, 2.83, 20.1], [0.43, 7.38, 20.2], [4.9, 7.04, 20.26], [5.43, 1.02, 20.27], [1.27, 5.32, 20.34], [5.17, 4.03, 21.57], [7.83, 2.04, 21.64], [1.27, 2.21, 21.66], [2.5, 6.37, 21.83], [4.4, 0.0, 21.9], [-1.47, 4.14, 21.9], [3.36, 1.92, 21.96], [4.59, 6.08, 22.14], [-1.97, 6.25, 22.16], [0.69, 4.26, 22.22], [4.63, 2.97, 23.44], [0.42, 7.25, 23.51], [0.94, 1.22, 23.51], [5.45, 0.93, 23.56], [7.53, 1.31, 23.7], [1.67, 5.46, 23.69], [4.92, 7.45, 23.89], [6.73, 3.42, 23.86], [3.79, 4.87, 23.89], [-1.67, 7.37, 23.96], [0.94, 4.17, 25.13], [3.73, 2.26, 25.34], [4.15, 0.17, 25.11], [6.64, 5.87, 25.62], [1.53, 2.15, 25.35], [4.39, 6.1, 25.49], [2.32, 6.73, 25.54], [-1.07, 4.09, 25.63], [8.09, 1.95, 25.76], [2.05, 0.03, 25.78], [1.64, 6.45, 27.53], [4.81, 6.63, 27.46], [5.55, 0.05, 27.92], [3.25, 4.51, 27.45], [4.06, 2.41, 27.51], [-1.68, 7.02, 27.46], [6.01, 3.89, 28.27], [1.68, 2.33, 27.49], [-0.31, 4.13, 27.81], [8.1, 1.98, 27.89], [2.39, 6.63, 43.26], [3.77, 2.54, 43.26], [6.08, 0.91, 42.22], [5.94, 4.11, 42.22], [3.08, 4.58, 41.25], [1.61, 2.51, 41.25], [4.56, 1.98, 40.42], [7.46, 3.04, 40.42], [5.28, 4.58, 39.41], [0.88, 4.59, 39.41], [3.09, 3.02, 38.46], [3.07, 6.14, 38.46], [6.01, 2.51, 37.53], [4.55, 0.44, 37.53], [1.61, 4.07, 36.59], [4.55, 5.1, 36.59], [2.35, 6.65, 35.62], [3.82, 2.51, 35.62], [6.02, 0.95, 34.65], [6.0, 4.07, 34.65], [3.08, 4.58, 33.67], [1.61, 2.53, 33.73], [4.55, 2.02, 32.77], [7.49, 3.02, 32.76], [5.31, 4.63, 31.78], [0.86, 4.56, 31.72], [3.07, 3.04, 30.81], [3.08, 6.14, 30.82], [5.99, 2.56, 30.0], [4.53, 0.47, 29.74], [1.62, 4.01, 28.86], [4.55, 5.08, 28.97], [-0.54, 2.48, 43.26], [-2.09, 6.68, 43.26], [0.22, 5.06, 42.22], [0.08, 8.25, 42.22], [0.15, 0.44, 41.25], [4.54, 6.66, 41.25], [-1.3, 6.13, 40.42], [1.6, 7.18, 40.42], [2.35, 0.44, 39.41], [6.74, 0.44, 39.41], [6.02, 7.17, 38.46], [0.14, 2.0, 38.46], [0.15, 6.65, 37.53], [-1.31, 4.58, 37.53], [4.54, 8.21, 36.59], [1.62, 0.95, 36.59], [-0.58, 2.51, 35.62], [-2.04, 6.65, 35.62], [0.16, 5.09, 34.65], [0.14, 8.21, 34.65], [0.15, 0.44, 33.68], [4.54, 6.66, 33.75], [-1.32, 6.14, 32.77], [1.62, 7.14, 32.77], [2.37, 0.44, 31.83], [6.72, 0.42, 31.78], [6.03, 7.17, 30.79], [0.15, 1.94, 30.8], [0.13, 6.69, 29.94], [-1.25, 4.53, 29.64], [4.28, 7.96, 28.96], [1.86, 1.04, 29.06]], "largest_force_eV_per_A": 0.077}, "notes_on_the_results": {"warnings": ["The Fermi level has reached r²SCAN's own conduction band, whose carriers hold it back, so the barriers are less sure. The edges are read just behind the relaxed atoms.", "A negative barrier's size isn't reliable, since the edges were corrected after the charge had settled, and the k-mesh misses the band's extremum. It means that there is little or no barrier, and that the other is about the gap.", "The joined cell has rearranged, moving an atom of In in In₂O₃ by 1.5 Å, and another search could end elsewhere.", "The crystals have begun to react or mix, and the values include that. These atoms have lost at least half of their shortest bonds to their own crystal, and are bonded to the other: 2 O of In₂O₃ (from In to Nb)."]}, "run_times": ["structure search with the learned potential PET-MAD and D3 (184 atoms): 891 s on 16 vCPUs (AMD EPYC).", "r²SCAN+rVV10 potentials and edges of a bulk crystal in our DFT code (40 atoms): 42 s on 16 vCPUs (Intel Xeon).", "HSE06 band edges of a bulk crystal in our DFT code (40 atoms): 15 s on 60 vCPUs (AMD EPYC).", "r²SCAN+rVV10 relaxation of a slab in our DFT code, 6 runs (64 to 184 atoms): 91 to 2,274 s each on 16 vCPUs (Intel Xeon).", "r²SCAN+rVV10 single point of a slab in our DFT code, 2 runs (184 atoms): 376 to 546 s each on 60 vCPUs (Intel Xeon).", "r²SCAN+rVV10 single point of a slab in our DFT code, 3 runs (64 to 120 atoms): 124 to 317 s each on 16 vCPUs (Intel Xeon)."]}